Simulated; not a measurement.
{"formula": "Sr2PtZn", "space_group": "P2_1/m", "property": "plasma frequency and Fermi velocity", "method": {"name": "r²SCAN", "program": "The DFT code and BoltzTraP2 26.3.1", "known_error": "In our tests on 28 metals, its plasma frequencies missed the measured ones by 13% in the median and were mostly too high, most of all in the magnets Fe and FeSn, at 1.7 and 2.6 times the measured."}, "notes": ["BoltzTraP2 interpolated the bands from 1850 irreducible k-points. The sums over the Fermi surface are at 300 K, without spin–orbit coupling. The plasma frequency is Drude's, unscreened. All electrons are taken to have one mean free path λ, which isn't calculated. Correlations that make electrons heavier are left out."], "caution": "The crystal's structure or ground state is in some doubt; see the notes after the results.", "values": {"plasma_frequency_eV": 3.76, "rms_fermi_velocity_1e5_m_per_s": 5.22, "resistivity_times_mean_free_path_1e-16_ohm_m2": 19.7, "lowest_plasma_frequency_eV": 2.79, "highest_plasma_frequency_eV": 4.6, "resistivity_times_mean_free_path_along_best_axis_1e-16_ohm_m2": 13.9, "resistivity_times_mean_free_path_along_worst_axis_1e-16_ohm_m2": 30.9}, "structure": {"cell": {"a": 6.184, "b": 4.428, "c": 8.837, "beta": 108.94}, "sites": [["Sr", "2e", 0.1992, 0.25, 0.4242], ["Sr", "2e", 0.724, 0.25, 0.934], ["Pt", "2e", 0.1693, 0.25, 0.7777], ["Zn", "2e", 0.659, 0.25, 0.2766]], "relaxed_in": "r²SCAN", "starting_structure": "a guess, made by putting other elements into another crystal's structure, and relaxing or resizing it with learned potentials"}, "ground_state": {"method": "r²SCAN", "program": "dft", "energy_above_hull_meV_per_atom": 0, "magnetic_order": "none"}, "notes_on_the_results": {"notes": ["The plasma frequency is 4.60 eV along b, 3.67 along [101] and 2.79 at 20° from [10−1], with a root mean square of 3.76. On their own k-mesh, these sums have 0.57 states per eV and atom at the Fermi level.", "The resistivity times λ is 13.9 × 10⁻¹⁶ Ω m² along b, 20.9 at 4° from [101] and 30.9 at 17° from [10−1], with a harmonic mean of 19.7.", "The remaining notes are on the crystal's structure and ground state.", "Learned potentials relaxed some other structures of this formula and put them higher, and DFT didn't calculate them, so one may still be lower."]}, "run_times": {"this_property": ["r²SCAN single point with band energies, 7 runs (8 atoms, 200 k-points): from 10 s (bands at 98 k-points) to 33 s (bands at 1,850 k-points) on 16 vCPUs (AMD EPYC), summing to 1.9 min.", "BoltzTraP2, band interpolation and Boltzmann transport, 4 runs (8 atoms, 4 bands): from 3 s (98 irreducible k-points) to 15 s (1,850 irreducible k-points) on 4 vCPUs (AMD EPYC), summing to 26 s.", "Together these used 33 vCPU-minutes."]}}